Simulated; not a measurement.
{"material": "amorphous La₆₅Si₃₅ oxynitride with 12% N", "family": "silicate, aluminate and oxynitride glasses", "design": {"Al": 0, "Mg": 0, "Sr": 0, "La": 65, "Y": 0, "Sc": 0, "Ta": 0, "Ti": 0, "nitrogen": 12}, "nominal_atomic_percent": {"La": 25.19, "Si": 13.56, "O": 53.89, "N": 7.35}, "method": "One small cell of this glass, which a learned potential quenched from the melt. r²SCAN in the DFT code relaxed the atoms without spin, in a cell whose volume the potential had set, and HSE06 was run on the result. A gap lies between a cell's highest filled and lowest empty levels at Γ, so tail and defect states count. The formation energy is from the elements' crystals and O₂ and N₂ molecules, with no correction. The quench is many orders of magnitude faster than any real melt's, and the glass has no hydrogen or pores, so a deposited film may be denser or lighter. This composition may crystallise, unmix or lose nitrogen when it is really melted.", "check_against_measurements": "None of these values has been checked against measurements.", "atoms_in_the_cell": {"La": 20, "N": 6, "O": 43, "Si": 11}, "shows_crystalline_order": false, "formation_energy_ev_per_atom": -3.205, "r2scan_gap_ev": 3.28, "hse06_gap_ev": 4.15, "relaxation": {"converged": true, "steps": 8, "energy_change_ev": -0.182, "largest_force_left_ev_per_angstrom": 0.056}, "structure_from_the_learned_potential": {"cubic_cell_side_angstrom": 10.693, "positions_angstrom": {"La": [[2.422, 2.627, 6.181], [0.168, 8.013, 3.082], [9.434, 2.637, 5.016], [2.519, 0.928, 2.413], [7.314, 9.57, 6.659], [8.967, 8.227, 10.472], [2.874, 8.427, 6.203], [5.898, 2.736, 3.65], [1.159, 0.15, 8.821], [2.158, 7.243, 9.638], [3.041, 3.093, 10.198], [5.597, 6.697, 9.688], [8.687, 1.381, 1.104], [4.838, 10.458, 9.441], [7.883, 5.848, 5.79], [2.808, 5.503, 2.253], [10.285, 3.959, 8.475], [8.161, 5.298, 2.109], [6.311, 2.899, 7.775], [6.257, 9.095, 2.137]], "N": [[0.811, 6.792, 6.871], [4.376, 7.449, 2.829], [6.387, 0.472, 0.768], [9.742, 10.323, 4.981], [1.918, 7.783, 1.444], [5.295, 2.554, 9.796]], "O": [[3.902, 9.868, 2.152], [3.54, 5.494, 10.613], [6.351, 8.624, 8.689], [7.737, 4.095, 4.185], [6.13, 5.479, 7.544], [6.293, 1.4, 5.714], [1.667, 2.734, 8.337], [0.93, 1.555, 4.495], [9.65, 6.26, 8.896], [4.298, 4.103, 6.388], [4.955, 6.591, 5.433], [7.063, 7.197, 0.68], [6.875, 6.706, 3.671], [3.726, 6.507, 7.719], [8.168, 1.255, 3.466], [1.494, 10.585, 6.459], [9.712, 6.928, 1.468], [8.88, 7.814, 6.953], [8.502, 3.865, 6.865], [3.935, 1.323, 4.634], [0.445, 1.63, 1.007], [8.626, 2.551, 9.565], [7.247, 9.576, 4.242], [0.63, 4.175, 0.062], [6.903, 3.105, 1.401], [9.952, 6.18, 4.595], [4.464, 2.309, 1.701], [1.588, 9.725, 4.041], [0.092, 8.508, 8.829], [9.819, 3.525, 2.251], [4.243, 1.284, 7.3], [9.933, 1.433, 7.6], [2.863, 9.104, 8.448], [7.374, 0.706, 8.14], [1.831, 6.369, 4.402], [4.896, 9.773, 6.015], [8.977, 9.735, 2.279], [4.272, 8.32, 0.175], [2.837, 0.725, 10.341], [9.395, 0.008, 9.789], [0.626, 4.256, 5.812], [1.877, 3.367, 2.212], [4.882, 4.895, 3.385]], "Si": [[5.272, 6.431, 3.783], [5.774, 2.087, 0.657], [0.691, 10.692, 5.035], [4.68, 5.622, 6.762], [8.818, 1.138, 8.743], [10.21, 7.354, 7.78], [3.487, 8.362, 1.675], [0.656, 5.87, 5.441], [8.589, 10.378, 3.776], [4.815, 0.695, 5.879], [0.465, 3.232, 1.38]]}}, "structure_relaxed_by_dft": {"cubic_cell_side_angstrom": 10.693, "positions_angstrom": {"La": [[2.425, 2.581, 6.203], [0.108, 8.016, 3.102], [9.515, 2.844, 4.864], [2.514, 0.921, 2.415], [7.359, 9.591, 6.636], [8.808, 8.278, 10.409], [2.857, 8.43, 6.2], [5.916, 2.71, 3.645], [1.138, 0.138, 8.849], [2.123, 7.23, 9.691], [3.051, 3.092, 10.217], [5.56, 6.668, 9.701], [8.698, 1.386, 1.108], [4.837, 10.444, 9.469], [7.85, 5.902, 5.816], [2.811, 5.542, 2.309], [10.283, 3.965, 8.466], [8.157, 5.325, 2.05], [6.334, 2.886, 7.756], [6.284, 9.084, 2.146]], "N": [[0.752, 6.719, 6.959], [4.414, 7.441, 2.802], [6.397, 0.446, 0.776], [9.757, 10.2, 4.958], [1.943, 7.787, 1.457], [5.303, 2.505, 9.783]], "O": [[3.925, 9.885, 2.165], [3.468, 5.501, 10.648], [6.519, 8.595, 8.83], [7.685, 4.139, 4.155], [6.112, 5.437, 7.574], [6.302, 1.372, 5.712], [1.681, 2.704, 8.355], [0.917, 1.528, 4.5], [9.481, 6.27, 8.894], [4.293, 4.1, 6.348], [5.063, 6.565, 5.434], [7.046, 7.047, 0.679], [6.911, 6.758, 3.633], [3.719, 6.501, 7.672], [8.239, 1.309, 3.497], [1.478, 10.555, 6.46], [9.667, 6.983, 1.435], [8.878, 7.852, 6.928], [8.542, 3.942, 6.79], [3.938, 1.289, 4.645], [0.439, 1.634, 1.009], [8.578, 2.565, 9.519], [7.225, 9.668, 4.22], [0.541, 4.156, 0.028], [6.914, 3.092, 1.381], [9.952, 6.113, 4.613], [4.472, 2.268, 1.692], [1.59, 9.712, 4.037], [0.027, 8.488, 8.876], [9.868, 3.552, 2.301], [4.253, 1.272, 7.306], [9.964, 1.452, 7.612], [2.828, 9.084, 8.449], [7.397, 0.687, 8.117], [1.817, 6.458, 4.481], [4.913, 9.761, 6.053], [8.953, 9.782, 2.262], [4.291, 8.345, 0.186], [2.829, 0.697, 10.357], [9.379, 0.037, 9.789], [0.728, 4.245, 5.782], [1.913, 3.384, 2.124], [4.906, 4.903, 3.384]], "Si": [[5.321, 6.433, 3.763], [5.783, 2.059, 0.654], [0.683, 10.668, 5.029], [4.692, 5.606, 6.753], [8.829, 1.151, 8.722], [10.15, 7.342, 7.823], [3.499, 8.389, 1.682], [0.655, 5.866, 5.485], [8.604, 10.418, 3.775], [4.826, 0.681, 5.888], [0.469, 3.234, 1.362]]}}, "run_times": ["a learned potential's quench at 7 K/ps in LAMMPS, 4 melts to a run, 4 runs (400 atoms): 2,593 to 2,724 s each on 4 vCPUs (AMD EPYC).", "a learned potential's quench of 6 small cells in LAMMPS (80 atoms): 205 s on 4 vCPUs (AMD EPYC).", "r²SCAN relaxation, 6 runs (80 atoms): 35 to 136 s each on 16 vCPUs (AMD EPYC, Intel Xeon).", "r²SCAN single point, 6 runs (80 atoms): 7 to 15 s each on 16 vCPUs (AMD EPYC, Intel Xeon).", "HSE06 single point, 6 runs (80 atoms): 22 to 26 s each on 16 vCPUs (AMD EPYC, Intel Xeon)."]}